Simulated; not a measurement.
{"series": "Thermal ALD from [RhCl(PF3)2]2 and SiH4", "what_changes": "the film or its face", "about": "These values are gathered from the members' own records, and the series may have further members that aren't given here. A pair of members is compared in the methods that have both. The methods disagree on it if two put it in opposite orders, each by more than any stated margin, and it's otherwise too close to tell if one is within that margin. Signs are counted likewise. A percentage is null where the mean size is within the margin. Agreement between methods doesn't show that they're right.", "quantities": [{"quantity": "the lowest temperature at which the film grows, limited or not, in K", "methods_and_checks": ["Our own mean-field simulations of thermal ALD on one face of the film, every 25 °C from 50 to 650 °C, with rate constants from plane-wave DFT: rev-vdW-DF2's structures and vibrations, and each functional's single points. Doses are 10 Pa of the precursor for 2 s and 100 Pa of each co-reactant for 10 s. optB88-vdW is close kin to rev-vdW-DF2, and RPBE has no dispersion, which can give a molecule a false barrier to landing. The model has only the film's own surface and buries free carbon only where a quantity says so, so it can miss the decomposition that ends a real window. It assumes that by-products never return, so that an uphill cycle can run, that a dose of Si or B limits itself, and that just one layer of a compound film can react in a cycle, and mixes freely. It also assumes that H and a co-reactant's own species don't crowd the precursor's, though in DFT's layers they do. Many windows rest on that, so a note gives rev-vdW-DF2's value with shared crowding where it differs. Each cycle has its own list of steps, whose choice can change a carbon-bearing precursor's growth hundreds of times, and decide whether there is any. A full layer can jam, since a step's products need their whole size in it, which can give a false lack of growth. Growth can be very sensitive to those sizes: making one residue 7% smaller cut one cycle's a hundredfold, and giving fragments that differ only in H their own sizes, in place of one, moved some onsets by over 200 K, in several functionals alike. Growth counts as the film's where it's near its composition, the precursor doesn't go on depositing with its residues, and no one foreign solid stays favoured, with over one atom a nm² of its foreign elements on the face, through all the doses (in unlimited growth, the precursor's) of the last cycle, or of most of the last ones where they swing. One usually is after some dose, so a real film may be impure. Growth doesn't count as self-limited where a longer dose of the precursor, or of a co-reactant with Al or Zn, was found to raise the deposit steeply, to several layers. All four functionals put every checked deposition from a halide, a carbonyl or RuO4 too far uphill, by about half of its enthalpy's mean size, so a lack of growth, or etching, may be false even where they agree. This model missed our pass mark against published processes (70% of each outcome right, and temperatures within 50 K, better than guessing their median and 75% in order). So did an earlier version, whose cases guided its changes. It ran at its own doses, on flat faces, and is fitted to no case, but wasn't built blind to any. Growth counted, self-limited or not, at any temperature that the paper tried, unless one foreign solid stayed favoured. The figures are rev-vdW-DF2's. Its new cases are too few for a pass. Of 6 processes that grew the metal, it grew it in 3, but all of those are just old cases with one more dose. In 6 that grew an oxide or a nitride, it grew no metal, but nothing else either. For 7 precursors, its temperatures of decomposition were a mean 219 K from the published ones (42% of the absolute temperature; +162 K with its sign), or 120 K (23%; +40 K) if their carbon can become graphite, against 85 K for guessing their median. Many of the published ones are only upper bounds, and one is disputed. On the old cases, which are no test of the changes, it grew the metal in 19 of the 24 that did (RPBE in 4, and rev-vdW-DF2 in 2 if every adsorbate crowds every other), and wrongly in 3 of the 11 that didn't. It was off by 78 K (16%; +58 K) in 18 lowest reported temperatures of growth, against 47 K for guessing, and by 267 K (50%; +255 K) in 8 of decomposition, or 126 K (24%; +37 K) with graphite, against 86 K. Temperatures outside 50 to 650 °C count as those ends, and without graphite 9 of the 15 precursors didn't decompose below 650 °C. Most of the processes that grew the metal burn the ligands of Ru, Rh or Ir, and none confirms the model's growth from a chloride, or of a silicide or an aluminide. The model also missed our pass mark on published processes for Co, Cu, Ni, Pt, W and four nitrides, with no silicide or aluminide among them. They were listed beforehand, but the model was then changed after runs on closely related cycles, and a few weren't calculated. In rev-vdW-DF2 it grew the metal in 13 of 15 that did (7 if every adsorbate crowds every other, and 4 in RPBE), though two of those were only a Cu precursor's own decomposition. The count stayed at 13 until more of nitrogen's steps were added, which made it 14, but that came after these results had been seen, so the gain is no test. It grew the metal in just 2 of 12 more that had been set aside as poorer tests. It grew a conducting nitride in 2 of 10 that did, and only from 450 °C. Of 28 that gave an oxide, another nitride or nothing, it wrongly grew the conductor in 11 (4 with that crowding), and nothing in 14. With O₂ or O₃ as the only co-reactant, all 12 processes of Co, Cu, Ni and W really gave oxides, but it gave the metal in 7. It was off by a mean 122 K (23% of the absolute temperature; +89 K with its sign) in 11 lowest reported temperatures of growth, most of all on the nitrides, against 79 K for guessing their median. In 11 temperatures of decomposition, many only bounds and none on Cu or Ni, it was off by 264 K (51%; +264 K), or 135 K (26%; +84 K) with graphite, against 66 K. Those figures count as 650 °C the 2 that didn't grow below that, and the 7 that didn't decompose (1 with graphite)."], "members": [{"member": "MnP-type RhSi(011)", "note": "With shared crowding, 498 K. The cycles already deposit from 498 K in rev-vdW-DF2 (solid SiP), 548 K in r²SCAN+rVV10 (solid SiP) and 498 K in optB88-vdW (solid SiP), and only the favouring of that solid keeps this from counting. How much of it would form wasn't calculated. At 350 °C rev-vdW-DF2 favours solid Rh2P after [RhCl(PF3)2]2, by 0.22 eV an atom. The model keeps such atoms on top, for another dose to remove, so a real film may be less pure, or that solid. At 350 to 475 °C in rev-vdW-DF2; 400 to 500 °C in r²SCAN+rVV10; 325 to 450 °C in optB88-vdW; 275 to 650 °C in RPBE the deposit's ratio of Si to Rh is over an eighth off 1, so some or all of it is another silicide or the metal, though it counts as RhSi. Any metal from the precursor by itself grows at this compound face's rates, though it would soon cover the face, so such growth may be false. In rev-vdW-DF2 at 350 °C more of the metal goes into Rh3Si4 than into RhSi. It counts as the film because the whole deposit is within 9 at.% of its composition. In rev-vdW-DF2 at 350 to 400 °C a dose converts or removes nearly all of the main solid in the one layer within reach, so with a deeper reach it might go on. Near or below the simulated amounts of Cl*, DFT's layers rebuild the face or react, so their saturation is unsure, and a real face may go on reacting.", "rev-vdW-DF2": 623.0, "r²SCAN+rVV10": 673.0, "optB88-vdW": 598.0, "RPBE": 548.0}, {"member": "Rh(100)", "note": "None up to 923 K in rev-vdW-DF2 and r²SCAN+rVV10. The cycles already deposit from 323 K in rev-vdW-DF2 (solid RhSi), 323 K in r²SCAN+rVV10 (solid Rh2Si), 323 K in optB88-vdW (solid RhSi) and 373 K in RPBE (solid RhSi), and only the favouring of that solid keeps this from counting. How much of it would form wasn't calculated. At 75 to 200 °C in rev-vdW-DF2; 50 to 250 °C in r²SCAN+rVV10; 50 to 225 °C in optB88-vdW; 100 to 350 °C in RPBE growth counts as unlimited only because it's over 30 atoms a nm². It may be saturated, since one layer of Si or B can reduce about 70. Growth counts as self-limited at 225 to 400 °C in rev-vdW-DF2; 275 to 500 °C in r²SCAN+rVV10; 250 to 400 °C in optB88-vdW, though it's unlimited at a lower temperature. Only thresholds tell the two apart, so it may still rise in step with the dose.", "optB88-vdW": 623.0, "RPBE": 523.0}, {"member": "Rh(111)", "note": "None up to 923 K in rev-vdW-DF2, r²SCAN+rVV10 and optB88-vdW. The cycles already deposit from 323 K in rev-vdW-DF2 (solid RhSi), 323 K in r²SCAN+rVV10 (solid RhSi), 323 K in optB88-vdW (solid RhSi) and 323 K in RPBE (solid RhSi), and only the favouring of that solid keeps this from counting. How much of it would form wasn't calculated. RhCl3 (which is assumed to be as volatile as RhI3) leaves as fast as its vapour pressure in the model allows at 550 to 625 °C in r²SCAN+rVV10; 525 °C in optB88-vdW. That rate is an upper bound, and the pressure can be several powers of ten off, so any etching, onset or end of growth there is unsure. At 350 to 375 °C in rev-vdW-DF2; 175 to 200 and 325 to 375 °C in optB88-vdW; 175 to 300 °C in RPBE growth counts as unlimited only because it's over 30 atoms a nm². It may be saturated, since one layer of Si or B can reduce about 70. Growth counts as self-limited at 225 to 300 °C in optB88-vdW, though it's unlimited at a lower temperature. Only thresholds tell the two apart, so it may still rise in step with the dose. At 50 °C in RPBE the cycles don't settle, but swing, and their mean is given. Such swings need the model's uniform layer, and may not be real.", "RPBE": 573.0}, {"member": "Rh(211)", "note": "With shared crowding, none. The cycles already deposit from 423 K in rev-vdW-DF2 (solid Si), 473 K in r²SCAN+rVV10 (solid Si), 398 K in optB88-vdW (solid Si) and 423 K in RPBE (solid RhSi), and only the favouring of that solid keeps this from counting. How much of it would form wasn't calculated. In the model all sites are alike, and each fragment and top has the best place that was found, so on this face every site can act as the step's edge, and the terraces have no paths of their own. RhCl3 (which is assumed to be as volatile as RhI3) leaves as fast as its vapour pressure in the model allows at 550 to 625 °C in r²SCAN+rVV10; 525 to 550 °C in optB88-vdW. That rate is an upper bound, and the pressure can be several powers of ten off, so any etching, onset or end of growth there is unsure. It may be saturated, since one layer of Si or B can reduce about 70. Near or below the simulated amounts of Si*, DFT's layers rebuild the face or react, so their saturation is unsure, and a real face may go on reacting.", "rev-vdW-DF2": 548.0, "r²SCAN+rVV10": 598.0, "optB88-vdW": 523.0, "RPBE": 523.0}], "agreement": {"margin": 25.0, "all methods but RPBE": {"on_each_member's_sign": {"agree": 2, "disagree": 0}, "on_each_pair's_order": {"agree": 1, "disagree": 0}}, "all methods": {"on_each_member's_sign": {"agree": 3, "disagree": 0}, "on_each_pair's_order": {"agree": 0, "disagree": 0, "too_close_to_tell": 3}}, "rev-vdW-DF2 against optB88-vdW": {"on_each_member's_sign": {"agree": 2, "disagree": 0}, "on_each_pair's_order": {"agree": 1, "disagree": 0}, "mean_difference": 25.0, "mean_absolute_difference_as_percent_of_the_mean_size": 4.5, "mean_absolute_difference_in_changes_between_members_as_percent_of_their_mean_size": 0.0}, "r²SCAN+rVV10 against optB88-vdW": {"on_each_member's_sign": {"agree": 2, "disagree": 0}, "on_each_pair's_order": {"agree": 1, "disagree": 0}, "mean_difference": 75.0, "mean_absolute_difference_as_percent_of_the_mean_size": 13.4, "mean_absolute_difference_in_changes_between_members_as_percent_of_their_mean_size": 0.0}, "RPBE against optB88-vdW": {"on_each_member's_sign": {"agree": 3, "disagree": 0}, "on_each_pair's_order": {"agree": 0, "disagree": 0, "too_close_to_tell": 3}, "mean_difference": -50.0, "mean_absolute_difference_as_percent_of_the_mean_size": 8.6, "mean_absolute_difference_in_changes_between_members_as_percent_of_their_mean_size": 100.0}}}, {"quantity": "the lowest temperature at which the precursor by itself goes on depositing its metal, or a carbide, nitride, oxide or phosphide of it, in K", "methods_and_checks": ["Our own mean-field simulations of thermal ALD on one face of the film, every 25 °C from 50 to 650 °C, with rate constants from plane-wave DFT: rev-vdW-DF2's structures and vibrations, and each functional's single points. Doses are 10 Pa of the precursor for 2 s and 100 Pa of each co-reactant for 10 s. optB88-vdW is close kin to rev-vdW-DF2, and RPBE has no dispersion, which can give a molecule a false barrier to landing. The model has only the film's own surface and buries free carbon only where a quantity says so, so it can miss the decomposition that ends a real window. It assumes that by-products never return, so that an uphill cycle can run, that a dose of Si or B limits itself, and that just one layer of a compound film can react in a cycle, and mixes freely. It also assumes that H and a co-reactant's own species don't crowd the precursor's, though in DFT's layers they do. Many windows rest on that, so a note gives rev-vdW-DF2's value with shared crowding where it differs. Each cycle has its own list of steps, whose choice can change a carbon-bearing precursor's growth hundreds of times, and decide whether there is any. A full layer can jam, since a step's products need their whole size in it, which can give a false lack of growth. Growth can be very sensitive to those sizes: making one residue 7% smaller cut one cycle's a hundredfold, and giving fragments that differ only in H their own sizes, in place of one, moved some onsets by over 200 K, in several functionals alike. Growth counts as the film's where it's near its composition, the precursor doesn't go on depositing with its residues, and no one foreign solid stays favoured, with over one atom a nm² of its foreign elements on the face, through all the doses (in unlimited growth, the precursor's) of the last cycle, or of most of the last ones where they swing. One usually is after some dose, so a real film may be impure. Growth doesn't count as self-limited where a longer dose of the precursor, or of a co-reactant with Al or Zn, was found to raise the deposit steeply, to several layers. All four functionals put every checked deposition from a halide, a carbonyl or RuO4 too far uphill, by about half of its enthalpy's mean size, so a lack of growth, or etching, may be false even where they agree. This model missed our pass mark against published processes (70% of each outcome right, and temperatures within 50 K, better than guessing their median and 75% in order). So did an earlier version, whose cases guided its changes. It ran at its own doses, on flat faces, and is fitted to no case, but wasn't built blind to any. Growth counted, self-limited or not, at any temperature that the paper tried, unless one foreign solid stayed favoured. The figures are rev-vdW-DF2's. Its new cases are too few for a pass. Of 6 processes that grew the metal, it grew it in 3, but all of those are just old cases with one more dose. In 6 that grew an oxide or a nitride, it grew no metal, but nothing else either. For 7 precursors, its temperatures of decomposition were a mean 219 K from the published ones (42% of the absolute temperature; +162 K with its sign), or 120 K (23%; +40 K) if their carbon can become graphite, against 85 K for guessing their median. Many of the published ones are only upper bounds, and one is disputed. On the old cases, which are no test of the changes, it grew the metal in 19 of the 24 that did (RPBE in 4, and rev-vdW-DF2 in 2 if every adsorbate crowds every other), and wrongly in 3 of the 11 that didn't. It was off by 78 K (16%; +58 K) in 18 lowest reported temperatures of growth, against 47 K for guessing, and by 267 K (50%; +255 K) in 8 of decomposition, or 126 K (24%; +37 K) with graphite, against 86 K. Temperatures outside 50 to 650 °C count as those ends, and without graphite 9 of the 15 precursors didn't decompose below 650 °C. Most of the processes that grew the metal burn the ligands of Ru, Rh or Ir, and none confirms the model's growth from a chloride, or of a silicide or an aluminide. The model also missed our pass mark on published processes for Co, Cu, Ni, Pt, W and four nitrides, with no silicide or aluminide among them. They were listed beforehand, but the model was then changed after runs on closely related cycles, and a few weren't calculated. In rev-vdW-DF2 it grew the metal in 13 of 15 that did (7 if every adsorbate crowds every other, and 4 in RPBE), though two of those were only a Cu precursor's own decomposition. The count stayed at 13 until more of nitrogen's steps were added, which made it 14, but that came after these results had been seen, so the gain is no test. It grew the metal in just 2 of 12 more that had been set aside as poorer tests. It grew a conducting nitride in 2 of 10 that did, and only from 450 °C. Of 28 that gave an oxide, another nitride or nothing, it wrongly grew the conductor in 11 (4 with that crowding), and nothing in 14. With O₂ or O₃ as the only co-reactant, all 12 processes of Co, Cu, Ni and W really gave oxides, but it gave the metal in 7. It was off by a mean 122 K (23% of the absolute temperature; +89 K with its sign) in 11 lowest reported temperatures of growth, most of all on the nitrides, against 79 K for guessing their median. In 11 temperatures of decomposition, many only bounds and none on Cu or Ni, it was off by 264 K (51%; +264 K), or 135 K (26%; +84 K) with graphite, against 66 K. Those figures count as 650 °C the 2 that didn't grow below that, and the 7 that didn't decompose (1 with graphite)."], "members": [{"member": "MnP-type RhSi(011)", "note": "Any metal from the precursor by itself grows at this compound face's rates, though it would soon cover the face, so such growth may be false. Near or below the simulated amounts of Cl*, DFT's layers rebuild the face or react, so their saturation is unsure, and a real face may go on reacting.", "rev-vdW-DF2": 648.0, "r²SCAN+rVV10": 723.0, "optB88-vdW": 673.0, "RPBE": 748.0}, {"member": "Rh(100)", "rev-vdW-DF2": 623.0, "r²SCAN+rVV10": 698.0, "optB88-vdW": 648.0, "RPBE": 598.0}, {"member": "Rh(111)", "note": "RhCl3 (which is assumed to be as volatile as RhI3) leaves as fast as its vapour pressure in the model allows at 550 to 625 °C in r²SCAN+rVV10; 525 °C in optB88-vdW. That rate is an upper bound, and the pressure can be several powers of ten off, so any etching, onset or end of growth there is unsure.", "rev-vdW-DF2": 648.0, "r²SCAN+rVV10": 698.0, "optB88-vdW": 623.0, "RPBE": 548.0}, {"member": "Rh(211)", "note": "In the model all sites are alike, and each fragment and top has the best place that was found, so on this face every site can act as the step's edge, and the terraces have no paths of their own. RhCl3 (which is assumed to be as volatile as RhI3) leaves as fast as its vapour pressure in the model allows at 550 to 625 °C in r²SCAN+rVV10; 525 to 550 °C in optB88-vdW. That rate is an upper bound, and the pressure can be several powers of ten off, so any etching, onset or end of growth there is unsure.", "rev-vdW-DF2": 573.0, "r²SCAN+rVV10": 648.0, "optB88-vdW": 573.0, "RPBE": 523.0}], "agreement": {"margin": 25.0, "all methods but RPBE": {"on_each_member's_sign": {"agree": 4, "disagree": 0}, "on_each_pair's_order": {"agree": 3, "disagree": 0, "too_close_to_tell": 3}}, "all methods": {"on_each_member's_sign": {"agree": 4, "disagree": 0}, "on_each_pair's_order": {"agree": 2, "disagree": 0, "too_close_to_tell": 4}}, "r²SCAN+rVV10 against rev-vdW-DF2": {"on_each_member's_sign": {"agree": 4, "disagree": 0}, "on_each_pair's_order": {"agree": 3, "disagree": 0, "too_close_to_tell": 3}, "mean_difference": 68.8, "mean_absolute_difference_as_percent_of_the_mean_size": 11.0, "mean_absolute_difference_in_changes_between_members_as_percent_of_their_mean_size": 30.0}, "optB88-vdW against rev-vdW-DF2": {"on_each_member's_sign": {"agree": 4, "disagree": 0}, "on_each_pair's_order": {"agree": 3, "disagree": 0, "too_close_to_tell": 3}, "mean_difference": 6.25, "mean_absolute_difference_as_percent_of_the_mean_size": 3.0, "mean_absolute_difference_in_changes_between_members_as_percent_of_their_mean_size": 70.0}, "RPBE against rev-vdW-DF2": {"on_each_member's_sign": {"agree": 4, "disagree": 0}, "on_each_pair's_order": {"agree": 2, "disagree": 0, "too_close_to_tell": 4}, "mean_difference": -18.8, "mean_absolute_difference_as_percent_of_the_mean_size": 11.0, "mean_absolute_difference_in_changes_between_members_as_percent_of_their_mean_size": 250.0}}}, {"quantity": "the width of the film's window of self-limited growth up to 400 °C, in K (25 for each temperature in it)", "methods_and_checks": ["Our own mean-field simulations of thermal ALD on one face of the film, every 25 °C from 50 to 650 °C, with rate constants from plane-wave DFT: rev-vdW-DF2's structures and vibrations, and each functional's single points. Doses are 10 Pa of the precursor for 2 s and 100 Pa of each co-reactant for 10 s. optB88-vdW is close kin to rev-vdW-DF2, and RPBE has no dispersion, which can give a molecule a false barrier to landing. The model has only the film's own surface and buries free carbon only where a quantity says so, so it can miss the decomposition that ends a real window. It assumes that by-products never return, so that an uphill cycle can run, that a dose of Si or B limits itself, and that just one layer of a compound film can react in a cycle, and mixes freely. It also assumes that H and a co-reactant's own species don't crowd the precursor's, though in DFT's layers they do. Many windows rest on that, so a note gives rev-vdW-DF2's value with shared crowding where it differs. Each cycle has its own list of steps, whose choice can change a carbon-bearing precursor's growth hundreds of times, and decide whether there is any. A full layer can jam, since a step's products need their whole size in it, which can give a false lack of growth. Growth can be very sensitive to those sizes: making one residue 7% smaller cut one cycle's a hundredfold, and giving fragments that differ only in H their own sizes, in place of one, moved some onsets by over 200 K, in several functionals alike. Growth counts as the film's where it's near its composition, the precursor doesn't go on depositing with its residues, and no one foreign solid stays favoured, with over one atom a nm² of its foreign elements on the face, through all the doses (in unlimited growth, the precursor's) of the last cycle, or of most of the last ones where they swing. One usually is after some dose, so a real film may be impure. Growth doesn't count as self-limited where a longer dose of the precursor, or of a co-reactant with Al or Zn, was found to raise the deposit steeply, to several layers. All four functionals put every checked deposition from a halide, a carbonyl or RuO4 too far uphill, by about half of its enthalpy's mean size, so a lack of growth, or etching, may be false even where they agree. This model missed our pass mark against published processes (70% of each outcome right, and temperatures within 50 K, better than guessing their median and 75% in order). So did an earlier version, whose cases guided its changes. It ran at its own doses, on flat faces, and is fitted to no case, but wasn't built blind to any. Growth counted, self-limited or not, at any temperature that the paper tried, unless one foreign solid stayed favoured. The figures are rev-vdW-DF2's. Its new cases are too few for a pass. Of 6 processes that grew the metal, it grew it in 3, but all of those are just old cases with one more dose. In 6 that grew an oxide or a nitride, it grew no metal, but nothing else either. For 7 precursors, its temperatures of decomposition were a mean 219 K from the published ones (42% of the absolute temperature; +162 K with its sign), or 120 K (23%; +40 K) if their carbon can become graphite, against 85 K for guessing their median. Many of the published ones are only upper bounds, and one is disputed. On the old cases, which are no test of the changes, it grew the metal in 19 of the 24 that did (RPBE in 4, and rev-vdW-DF2 in 2 if every adsorbate crowds every other), and wrongly in 3 of the 11 that didn't. It was off by 78 K (16%; +58 K) in 18 lowest reported temperatures of growth, against 47 K for guessing, and by 267 K (50%; +255 K) in 8 of decomposition, or 126 K (24%; +37 K) with graphite, against 86 K. Temperatures outside 50 to 650 °C count as those ends, and without graphite 9 of the 15 precursors didn't decompose below 650 °C. Most of the processes that grew the metal burn the ligands of Ru, Rh or Ir, and none confirms the model's growth from a chloride, or of a silicide or an aluminide. The model also missed our pass mark on published processes for Co, Cu, Ni, Pt, W and four nitrides, with no silicide or aluminide among them. They were listed beforehand, but the model was then changed after runs on closely related cycles, and a few weren't calculated. In rev-vdW-DF2 it grew the metal in 13 of 15 that did (7 if every adsorbate crowds every other, and 4 in RPBE), though two of those were only a Cu precursor's own decomposition. The count stayed at 13 until more of nitrogen's steps were added, which made it 14, but that came after these results had been seen, so the gain is no test. It grew the metal in just 2 of 12 more that had been set aside as poorer tests. It grew a conducting nitride in 2 of 10 that did, and only from 450 °C. Of 28 that gave an oxide, another nitride or nothing, it wrongly grew the conductor in 11 (4 with that crowding), and nothing in 14. With O₂ or O₃ as the only co-reactant, all 12 processes of Co, Cu, Ni and W really gave oxides, but it gave the metal in 7. It was off by a mean 122 K (23% of the absolute temperature; +89 K with its sign) in 11 lowest reported temperatures of growth, most of all on the nitrides, against 79 K for guessing their median. In 11 temperatures of decomposition, many only bounds and none on Cu or Ni, it was off by 264 K (51%; +264 K), or 135 K (26%; +84 K) with graphite, against 66 K. Those figures count as 650 °C the 2 that didn't grow below that, and the 7 that didn't decompose (1 with graphite)."], "members": [{"member": "MnP-type RhSi(011)", "note": "With shared crowding, 175 K. At 350 °C rev-vdW-DF2 favours solid Rh2P after [RhCl(PF3)2]2, by 0.22 eV an atom. The model keeps such atoms on top, for another dose to remove, so a real film may be less pure, or that solid. At 350 to 475 °C in rev-vdW-DF2; 400 to 500 °C in r²SCAN+rVV10; 325 to 450 °C in optB88-vdW; 275 to 650 °C in RPBE the deposit's ratio of Si to Rh is over an eighth off 1, so some or all of it is another silicide or the metal, though it counts as RhSi. Any metal from the precursor by itself grows at this compound face's rates, though it would soon cover the face, so such growth may be false. In rev-vdW-DF2 at 350 °C more of the metal goes into Rh3Si4 than into RhSi. It counts as the film because the whole deposit is within 9 at.% of its composition. In rev-vdW-DF2 at 350 to 400 °C a dose converts or removes nearly all of the main solid in the one layer within reach, so with a deeper reach it might go on. Near or below the simulated amounts of Cl*, DFT's layers rebuild the face or react, so their saturation is unsure, and a real face may go on reacting.", "rev-vdW-DF2": 25.0, "r²SCAN+rVV10": 25.0, "optB88-vdW": 25.0}, {"member": "Rh(100)", "note": "At 75 to 200 °C in rev-vdW-DF2; 50 to 250 °C in r²SCAN+rVV10; 50 to 225 °C in optB88-vdW; 100 to 350 °C in RPBE growth counts as unlimited only because it's over 30 atoms a nm². It may be saturated, since one layer of Si or B can reduce about 70. Growth counts as self-limited at 225 to 400 °C in rev-vdW-DF2; 275 to 500 °C in r²SCAN+rVV10; 250 to 400 °C in optB88-vdW, though it's unlimited at a lower temperature. Only thresholds tell the two apart, so it may still rise in step with the dose.", "rev-vdW-DF2": 0.0, "r²SCAN+rVV10": 0.0, "optB88-vdW": 75.0, "RPBE": 0.0}, {"member": "Rh(111)", "note": "RhCl3 (which is assumed to be as volatile as RhI3) leaves as fast as its vapour pressure in the model allows at 550 to 625 °C in r²SCAN+rVV10; 525 °C in optB88-vdW. That rate is an upper bound, and the pressure can be several powers of ten off, so any etching, onset or end of growth there is unsure. At 350 to 375 °C in rev-vdW-DF2; 175 to 200 and 325 to 375 °C in optB88-vdW; 175 to 300 °C in RPBE growth counts as unlimited only because it's over 30 atoms a nm². It may be saturated, since one layer of Si or B can reduce about 70. Growth counts as self-limited at 225 to 300 °C in optB88-vdW, though it's unlimited at a lower temperature. Only thresholds tell the two apart, so it may still rise in step with the dose. At 50 °C in RPBE the cycles don't settle, but swing, and their mean is given. Such swings need the model's uniform layer, and may not be real.", "rev-vdW-DF2": 0.0, "r²SCAN+rVV10": 0.0, "optB88-vdW": 0.0, "RPBE": 0.0}, {"member": "Rh(211)", "note": "In the model all sites are alike, and each fragment and top has the best place that was found, so on this face every site can act as the step's edge, and the terraces have no paths of their own. RhCl3 (which is assumed to be as volatile as RhI3) leaves as fast as its vapour pressure in the model allows at 550 to 625 °C in r²SCAN+rVV10; 525 to 550 °C in optB88-vdW. That rate is an upper bound, and the pressure can be several powers of ten off, so any etching, onset or end of growth there is unsure. It may be saturated, since one layer of Si or B can reduce about 70. Near or below the simulated amounts of Si*, DFT's layers rebuild the face or react, so their saturation is unsure, and a real face may go on reacting.", "rev-vdW-DF2": 0.0, "r²SCAN+rVV10": 0.0, "optB88-vdW": 0.0, "RPBE": 0.0}]}]}